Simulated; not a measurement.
{"formula": "Fr2ZrBr6", "space_group": "Fm-3m", "property": "Bader charges", "method": {"name": "r²SCAN+rVV10, with Bader's analysis of the density", "program": "our DFT code", "known_error": "In our tests on over 100 crystals, our DFT code's and VASP's mean charges of an element differed by 0.01 e in the median, and by about 0.3 e at most, in perchlorates, where our DFT code's match a calculation with all the electrons."}, "notes": ["A Bader charge is not an oxidation state: in a salt it's usually smaller, and in an alloy it also counts how the atoms share the space.", "Our own script averages the atoms' charges, and gives any maximum of the density on a bond between two like atoms of a non-metal or metalloid to those atoms.", "The values leave out spin–orbit coupling.", "The remaining notes are on the crystal's structure and ground state.", "Nearly all the compounds of Fr from which the hull is built are copies of like elements' compounds, so a missing competing phase is likelier than usual.", "The gap of a halide in r²SCAN+rVV10 is typically 25 to 35% too narrow, by our tests."], "structure": {"cell": {"a": 10.899}, "sites": [["Fr", "8c", 0.25, 0.25, 0.25], ["Zr", "4a", 0, 0, 0], ["Br", "24e", 0.2418, 0, 0]], "relaxed_in": "r²SCAN+rVV10", "starting_structure": "a guess, made by putting other elements into another crystal's structure, with its cell estimated from like compounds, by learned potentials and a fit to DFT's volumes"}, "values": {"mean_charges_e": {"Fr": 0.87, "Zr": 2.28, "Br": -0.67}, "mean_basin_volumes_Å3": {"Fr": 41.3, "Zr": 12.6, "Br": 37.9}}, "ground_state": {"method": "r²SCAN+rVV10", "program": "our DFT code", "energy_above_hull_meV_per_atom": 0, "magnetic_order": "none"}, "run_times": {"this_property": ["Our DFT code, r²SCAN+rVV10 single point with Bader charges (9 atoms, 5×5×5 k-mesh): 34 s on 4 vCPUs (Intel Xeon)."]}}